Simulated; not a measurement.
{"reaction": "Pt(CH3)2CpI + HI → Pt(CH3)CpI2 + CH4", "what": "Protolysis in the gas: the I of HI takes the place of CH3 on Pt, and that leaves with its H.", "abbreviations": {"Cp": "cyclopentadienyl, C5H5"}, "about": "One reaction of two uncharged molecules in the gas. The first is a precursor for atomic layer or chemical vapour deposition, a fragment of one or the product of its earlier exchanges, and the other a co-reactant, etchant, by-product or radical that it may meet. Such reactions run where doses overlap, and are only analogues of those on a surface. The reaction was listed by rule, so the same pair may react faster in another way, and its molecules may never have been made. Each is taken as a monomer, though some, such as BH3 and many of Al's, dimerise. Formulas show which atoms are joined, and no multiple bonds.", "method": {"program": "PySCF 2.15.1, in Gaussian basis sets with density fitting. Elements beyond Kr have scalar-relativistic core potentials, and lighter ones no relativity.", "search": "The learned potential OrbMol-v2 searched each molecule's shapes, conformers and spins. It sought the path from random guesses with the bonds half made, and by drawing the free molecules together, and followed each saddle down on both sides. Isomers of one complex are taken to interconvert freely.", "structures": "The lowest few forms of each molecule and the lowest path's saddles were relaxed in ωB97X-D3(BJ), in def2-TZVP with def2-SVP on C and H. So were that path's intermediates, and the reactants' complex and the deepest one where the potential binds them by over 34 kJ/mol, in one whole spin. That functional also gave the harmonic vibrations (by finite differences), the dipoles, the Mayer bond orders and the Hirshfeld charges, whose free atoms are spherical, spin-restricted Hartree–Fock ones.", "energies": "Single points on those structures in def2-TZVPD, with no counterpoise correction. ωB97M-V is the main method, and each molecule has the spin that is lowest in it. Open shells are unrestricted, and so is a singlet saddle, pair's complex or molecule with a partly filled d shell, where ωB97X-D3(BJ) finds that lower. Those states were tested for stability only in that functional, from which the others start. The d⁰ molecules of Cr, Ru and Os were tested too, unless a doubt says otherwise, but are taken as open shells only where all four functionals prefer that by 8 kJ/mol or more, since exact exchange favours it. Other singlet molecules are restricted and untested. r²SCAN has no exact exchange, and usually puts barriers too low. Spin–orbit coupling is left out, but for the levels of free O, OH and halogen atoms, which are from separate first-order PBE0 runs in our DFT code.", "thermal_terms": "Ideal gases at 1 bar, of rigid rotors with unscaled harmonic vibrations, each in one conformer. The entropy of modes under about 100 cm⁻¹ is damped by Grimme's formula. All the methods share these terms.", "rates": "Transition-state theory from the free reactants over each saddle, with Eckart's tunnelling. That is in series with their meeting, as hard spheres 5 Å across, and with the products' parting, by detailed balance with such a meeting (or for a single product, with its falling apart at kT/h). They're forward rates, in the limit of high pressure, with any complex in a steady state. An error of 10 kJ/mol changes one eightfold at 300 °C. The shared entropies' error can be tenfold too, and isn't in the spread."}, "known_errors": ["Against measurements on small molecules, ωB97M-V missed three of our five marks. Its reaction enthalpies are off by 7 kJ/mol on average (8%) in 27 cases with no transition metal, which passed, and by 20 (24%) in 14 with one, which missed. Its 16 rates of abstraction are off threefold on average, which passed. Its 12 other rates are off twentyfold, and their changes between like cases by 106%, which missed. The worst are its only two of transition metals: Ti(NMe2)4 with NH3 is ten million times too slow, for no known reason, and Fe(CO)4 with H2, which changes spin, 20,000 times too fast. Its 20 activation energies are off by 7 kJ/mol (42%), which missed. In that order CCSD(T), which lacks that Ti case, is off by 6%, 16%, elevenfold, eightfold and 21%. Four more cases have no calculated rate. Nearly all the rates are of silanes and germanes, and none is of Mo, W, Ru, Rh or Ir, nor of an exchange between centres, a silylation, an addition to an oxo or a transfer of O.", "In 47 random cases with a rate, most of them small, a separate search from other random starts gave one over ten times higher in 1 (2%), by 300,000 times, and over ten times lower in 2.", "DFT refines only the potential's lowest saddle for a stage, unless that fails. "], "molecules": {"Pt(CH3)2CpI": {"spin": "singlet", "reacting_bonds": ["Pt–C 2.05 Å, order 0.93"], "charges_e": ["Pt +0.45"], "dipole_D": 5.0, "symmetry_number": 1}, "HI": {"spin": "singlet", "reacting_bonds": ["H–I 1.61 Å, order 0.99"], "dipole_D": 0.51, "symmetry_number": 1}, "Pt(CH3)CpI2": {"spin": "singlet", "reacting_bonds": ["Pt–I 2.58 Å, order 0.84"], "charges_e": ["Pt +0.41"], "dipole_D": 6.54, "symmetry_number": 1}, "CH4": {"spin": "singlet", "reacting_bonds": ["H–C 1.10 Å, order 1.00"], "dipole_D": 0.0, "symmetry_number": 12}}, "reaction_enthalpy_at_298_K_kJ_mol": {"ωB97M-V": -96.9, "PW6B95-D3(BJ)": -106.8, "PBE0-D3(BJ)": -101.6, "r²SCAN-D4": -97.6, "range": "9.9 kJ/mol, 10% of their mean size", "signs": "agree"}, "of_which_zero_point_kJ_mol": 8.0, "reaction_entropy_at_298_K_J_mol_K": -12.5, "ωB97M-V_reaction_free_energy_at_1_bar_kJ_mol": {"100 °C": -92.1, "200 °C": -90.4, "300 °C": -88.5, "400 °C": -86.4}, "paths": [{"whole_spin": "singlet", "tries": 192, "path": "The lowest found. A lower one may exist.", "stages": [{"imaginary_mode_cm-1": "980i", "enthalpy_over_the_free_reactants_at_298_K_kJ_mol": {"ωB97M-V": 111.9, "PW6B95-D3(BJ)": 103.0, "PBE0-D3(BJ)": 91.3, "r²SCAN-D4": 92.4, "range": "20.6 kJ/mol, 21% of their mean size", "signs": "agree"}, "of_which_zero_point_kJ_mol": 1.1, "entropy_at_298_K_J_mol_K": -150.0, "parting": ["Pt–C 2.24 Å, order 0.60", "H–I 2.15 Å, order 0.48"], "forming": ["Pt–I 3.74 Å, order 0.08", "H–C 1.37 Å, order 0.40"], "other_bonds_between_the_two": ["Pt–H 1.93 Å, order 0.15"], "charge_on_the_first_reactants_atoms_e": 0.42, "structure_Å": "Pt 0.00 0.00 0.00; C -0.90 1.71 -0.74; H -0.28 2.58 -0.51; H -0.98 1.57 -1.82; H -1.88 1.82 -0.25; C 2.04 0.86 -0.33; H 2.78 0.52 -1.07; H 2.36 0.47 0.64; H 2.00 1.95 -0.31; C -1.70 -1.32 0.31; H -2.63 -0.97 0.75; C -0.61 -1.97 1.04; H -0.56 -2.07 2.12; C 0.39 -2.31 0.13; H 1.36 -2.76 0.36; C -0.05 -1.90 -1.19; H 0.51 -1.97 -2.12; C -1.37 -1.37 -1.08; H -1.96 -0.98 -1.91; I 0.01 1.26 2.27; I 1.10 0.54 -3.53; H 1.23 0.55 -1.39"}, {"imaginary_mode_cm-1": "108i", "enthalpy_over_the_free_reactants_at_298_K_kJ_mol": {"ωB97M-V": 100.7, "PW6B95-D3(BJ)": 83.2, "PBE0-D3(BJ)": 88.3, "r²SCAN-D4": 82.0, "range": "18.7 kJ/mol, 21% of their mean size", "signs": "agree"}, "of_which_zero_point_kJ_mol": 10.7, "entropy_at_298_K_J_mol_K": -134.0, "parting": ["Pt–C 2.77 Å, order 0.24", "H–I 2.90 Å, order 0.04"], "forming": ["Pt–I 3.67 Å, order 0.28", "H–C 1.12 Å, order 0.81"], "other_bonds_between_the_two": ["Pt–H 2.05 Å, order 0.18"], "charge_on_the_first_reactants_atoms_e": 0.59, "structure_Å": "Pt 0.00 0.00 0.00; C 1.79 1.65 1.32; H 1.72 2.20 2.27; H 2.36 2.20 0.56; H 2.24 0.67 1.48; C -0.95 1.46 -1.11; H -1.16 1.07 -2.11; H -0.28 2.33 -1.18; H -1.85 1.73 -0.54; C -1.86 -1.09 0.54; H -2.83 -0.60 0.41; C -1.09 -1.07 1.71; H -1.37 -0.55 2.63; C 0.14 -1.83 1.48; H 0.93 -1.98 2.22; C 0.15 -2.27 0.17; H 0.94 -2.81 -0.34; C -1.06 -1.72 -0.49; H -1.36 -1.93 -1.52; I 1.82 0.07 -1.82; I -1.79 2.16 2.36; H 0.72 1.64 1.01"}], "lowest_complexes_found": [{"what": "an intermediate that of the reacting bonds has only the old Pt–C and the new H–C", "enthalpy_over_the_free_reactants_at_298_K_kJ_mol": {"ωB97M-V": 100.5, "PW6B95-D3(BJ)": 94.7, "PBE0-D3(BJ)": 93.8, "r²SCAN-D4": 94.0, "range": "6.7 kJ/mol, 7% of their mean size", "signs": "agree"}, "entropy_at_298_K_J_mol_K": -133.0, "parting": ["Pt–C 2.51 Å, order 0.36", "H–I 2.83 Å, order 0.12"], "forming": ["Pt–I 3.92 Å, order 0.14", "H–C 1.15 Å, order 0.72"], "other_bonds_between_the_two": ["Pt–H 1.89 Å, order 0.21"], "charge_on_the_first_reactants_atoms_e": 0.64}]}], "rates": {"°C": [100, 200, 300, 400], "log10_rate_constant_cm3_per_molecule_and_s": {"ωB97M-V": [-29.7, -26.4, -24.1, -22.6], "PW6B95-D3(BJ)": [-28.4, -25.4, -23.3, -21.9], "PBE0-D3(BJ)": [-26.8, -24.1, -22.3, -21.0], "r²SCAN-D4": [-26.9, -24.2, -22.4, -21.1], "range": [2.9, 2.3, 1.8, 1.6]}, "ωB97M-V_log10_chance_per_collision": [-20.0, -16.8, -14.6, -13.0], "ωB97M-V_limited_at_300_°C_by": "a saddle", "ωB97M-V_tunnelling_factor_at_the_highest_saddle": [2.0, 1.5, 1.3, 1.2]}, "run_times": ["search over shapes, conformers and spins, with the learned potential OrbMol-v2, 4 runs (2 to 20 atoms): 7 to 135 s each on 4 vCPUs (AMD EPYC, Intel Xeon).", "ωB97X-D3(BJ) relaxations and vibrations, and single points in four functionals, in PySCF, 2 runs (17 to 20 atoms): 2,069 to 3,827 s each on 8 vCPUs (AMD EPYC).", "ωB97X-D3(BJ) relaxations and vibrations, and single points in four functionals, in PySCF, 2 runs (2 to 5 atoms): 11 to 15 s each on 4 vCPUs (AMD EPYC).", "search for a reaction's path, with the learned potential OrbMol-v2, 2 runs (22 atoms): 1,032 to 1,120 s each on 16 vCPUs (AMD EPYC).", "ωB97X-D3(BJ) saddle search and vibrations, and single points in four functionals, in PySCF, 2 runs (22 atoms): 1,817 to 2,372 s each on 16 vCPUs (AMD EPYC).", "ωB97X-D3(BJ) relaxation of a complex, its vibrations, and single points in four functionals, in PySCF (22 atoms): 2,154 s on 16 vCPUs (Intel Xeon)."]}